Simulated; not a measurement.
{"formula": "Fr2KYF6", "space_group": "Fm-3m", "property": "electric field gradients and quadrupole couplings", "method": {"name": "r²SCAN", "program": "dft", "known_error": "In our tests on 74 crystals, 83 quadrupole couplings of various elements lay typically 10% from the measured ones, and within 25% four times in five, though small ones can be far off."}, "notes": ["The gradients are for atoms at rest. Vzz is the tensor's principal value of largest size.", "The values leave out spin–orbit coupling.", "The remaining notes are on the crystal's structure and ground state.", "Nearly all the compounds of Fr from which the hull is built are copies of like elements' compounds, so a missing competing phase is likelier than usual.", "The gap of a halide in r²SCAN is typically 25 to 35% too narrow, by our tests.", "With spin–orbit coupling a gap in r²SCAN is usually too narrow, so it needn't be nearer the real one than the gap without."], "values": {"sites": {"Fr": {"Vzz_1e21_V_per_m2": 0.0}, "K": {"Vzz_1e21_V_per_m2": 0.0}, "Y": {"Vzz_1e21_V_per_m2": 0.0}, "F": {"Vzz_1e21_V_per_m2": 0.153, "asymmetry": 0.0, "Vzz_axis": "along ⟨100⟩ (towards a neighbouring Y)"}}}, "structure": {"cell": {"a": 9.506}, "sites": [["Fr", "8c", 0.25, 0.25, 0.25], ["K", "4a", 0, 0, 0], ["Y", "4b", 0.5, 0.5, 0.5], ["F", "24e", 0.2716, 0, 0]], "relaxed_in": "r²SCAN", "starting_structure": "a guess, made by putting other elements into another crystal's structure, with its cell estimated from like compounds, by learned potentials and a fit to DFT's volumes"}, "ground_state": {"method": "r²SCAN", "program": "dft", "energy_above_hull_meV_per_atom": 0, "magnetic_order": "none"}, "notes_on_the_results": {"notes": ["Among the atoms of F, Vzz lies along 3 different directions.", "By Löwdin's projections, F's p orbital along the axis of Vzz holds 1.89 electrons, and the two across it 1.92 each on average. These counts move charge from anions to cations, so they compare only between sites with like neighbours, and to about 0.03 electron. In our tests an imbalance of under 0.2 electron followed the gradient poorly."]}, "run_times": {"this_property": ["r²SCAN single point with electric field gradients (10 atoms, 6×6×6 k-mesh): 16 s on 4 vCPUs (Intel Xeon).", "r²SCAN single point (10 atoms, 6×6×6 k-mesh): 20 s on 4 vCPUs (Intel Xeon).", "Together these used 2.4 vCPU-minutes."]}}